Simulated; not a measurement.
{"formula": "Sc3MnRh4", "space_group": "R-3m", "property": "Bader charges", "method": {"name": "r²SCAN, with Bader's analysis of the density", "program": "our DFT code", "known_error": "In our tests on over 100 crystals, our DFT code's and VASP's mean charges of an element differed by 0.01 e in the median, and by about 0.3 e at most, in perchlorates, where our DFT code's match a calculation with all the electrons."}, "notes": ["Sites are numbered by element in the order of the structure's list, and are given only where an element's atoms differ by 0.05 e or more.", "A Bader charge is not an oxidation state: in a salt it's usually smaller, and in an alloy it also counts how the atoms share the space.", "Our own script averages the atoms' charges, and gives any maximum of the density on a bond between two like atoms of a non-metal or metalloid to those atoms.", "Electrons between the atoms, as in an electride, count as an atom's unless the density has a maximum there.", "The remaining notes are on the crystal's structure and ground state.", "r²SCAN can give a metal moments that are too large, or that the real one lacks, and can choose the wrong order."], "structure": {"cell": {"a": 4.477, "c": 21.95}, "sites": [["Sc", "3a", 0, 0, 0], ["Sc", "6c", 0, 0, 0.246], ["Mn", "3b", 0, 0, 0.5], ["Rh", "6c", 0, 0, 0.1246], ["Rh", "6c", 0, 0, 0.3755]], "relaxed_in": "r²SCAN", "starting_structure": "a guess, made by putting other elements into another crystal's structure, and relaxing or resizing it with learned potentials"}, "values": {"mean_charges_e": {"Sc": 1.58, "Mn": 0.66, "Rh": -1.35}, "charges_of_unlike_sites_e": {"Rh1": -1.29, "Rh2": -1.41}, "mean_basin_volumes_Å3": {"Sc": 9.8, "Mn": 12.1, "Rh": 21.4}}, "ground_state": {"method": "r²SCAN", "program": "our DFT code", "energy_above_hull_meV_per_atom": 3, "magnetic_order": "ferromagnetic"}, "run_times": {"this_property": ["Our DFT code, r²SCAN single point with Bader charges (8 atoms, 864 k-points, spin-polarised): 23 s on 16 vCPUs (AMD EPYC)."]}}